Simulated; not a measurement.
{"material": "P6₃mc CdSe(11-20) on I4/mmm Sr₂ZnN₂(110)", "family": "junctions of semiconductors and insulators", "design": {"substrate": "Sr2ZnN2", "film": "CdSe", "fit": 1}, "method": "One abrupt interface between two stoichiometric slabs in vacuum, at 0 K, with the film strained to the substrate. Indices are on the axes of each space group's standard setting. Each crystal was relaxed beforehand in r²SCAN+rVV10 in VASP. The learned potential PET-MAD ranked its faces and endings, and with D3 chose the arrangement, and but for magnetic metals and some other magnets set the film's thinning and inner displacements and each slab's far face, which DFT holds as they are. r²SCAN+rVV10 in our DFT code (PAW, 480 eV, dipole correction) relaxed up to 6 Å on each side of the interface, and the same atoms of each slab alone, for up to three pairs of endings. The values are those of the pair with the highest work of separation less the cost of its two cuts, which is the potential's less what the bare slabs gain in DFT. Band edges are those of the unstrained bulk crystals in HSE06, plus any spin–orbit shift from r²SCAN in VASP, lined up by the atoms' potentials in each slab's middle, and followed to the interface along any field there.", "check_against_measurements": {"summary": "The valence offsets were compared with published measurements on 103 pairs, whatever face was measured, and the conduction offsets on 40, many of them derived from measured gaps. They were 0.91 and 0.93 eV off (root mean square). Half of the valence offsets were within 0.38 eV, but 19 missed by over 1 eV, and the worst by 3.9 eV. Sorted afterwards, those with a face that is said to be made neutral by a partly filled plane, or with a warning of a field, did no better than predicting no change, and those with a gap of over 6 eV were about 1.2 eV off. The work and the dipole are unchecked. About a fifth of the library was added after this comparison: most of its magnets, ordered alloys and semimetals, every crystal of over 24 atoms, and those with Pr, Nd or a noble gas.", "properties": {"valence offset": {"bar": "missed, with a mean error in a change of 0.92 eV, against a bar of 0.35 and 1.76 for predicting no change", "least_change_taken_as_resolved": "0.95 eV"}, "conduction offset": {"bar": "missed, with a mean error in a change of 0.70 eV, against a bar of 0.35 and 1.42 for predicting no change", "least_change_taken_as_resolved": "0.95 eV"}}}, "known_limit": "Our DFT code often warns that a k-mesh, which is shifted off Γ, lacks the crystal's symmetry. For 107 bulk crystals with that warning, the HSE06 gaps were within 0.1 eV of VASP's. Its effect on the slabs is untested.", "warnings": ["Nothing tests how far the two crystals would react in time, or whether this interface could be grown. Other faces, endings or oxygen contents can give very different values."], "substrate": {"formula": "Sr2ZnN2", "space_group": "I4/mmm", "lattice_lengths_A": [3.841, 3.841, 12.784], "face": "(110)", "cells_in_the_ending": 1, "outer_planes_before_relaxing": "Sr₂ZnN₂, Sr₂ZnN₂ at 2.7 Å", "on_the_relaxed_bare_face": "each element's outermost atom lies at a depth of 0.0 Å for Zn, 0.0 Å for Sr and 0.1 Å for N", "hse06_gap_eV": 1.62, "r2scan_rvv10_gap_without_spin_orbit_coupling_eV": 1.08, "spin_orbit_coupling_included": true, "bare_ionisation_energy_eV": 3.82, "bare_electron_affinity_eV": 2.2}, "film": {"formula": "CdSe", "space_group": "P6_3mc", "lattice_lengths_A": [4.328, 4.328, 7.049], "face": "(11-20)", "cells_in_the_ending": 1, "outer_planes_before_relaxing": "Cd₂Se₂, Cd₂Se₂ at 2.2 Å", "on_the_relaxed_bare_face": "each element's outermost atom lies at a depth of 0.0 Å for Se and 0.7 Å for Cd", "note": "The lattice lengths are the unstrained crystal's, and the bare levels the strained film's.", "hse06_gap_eV": 1.46, "r2scan_rvv10_gap_without_spin_orbit_coupling_eV": 1.08, "spin_orbit_coupling_included": true, "bare_ionisation_energy_eV": 6.12, "bare_electron_affinity_eV": 4.66}, "fit": "2 cells of CdSe(11-20) on 3 of Sr₂ZnN₂(110), with [0001] along [1-1-1], in 104.2 Å² and 223 atoms; the film is strained by +1.4% and −2.8% in the plane and +0.8% along its normal", "values": {"valence_offset_eV": -0.22, "conduction_offset_eV": -0.39, "work_of_separation_J_per_m2": 0.84, "shortest_distance_across_A": 2.31, "interface_dipole_eV": 2.08, "alignment": "staggered (type II), with the lower conduction edge in CdSe and the higher valence edge in Sr₂ZnN₂"}, "standard_errors": {}, "definitions": {"valence_offset_eV": "The film's valence edge less the substrate's.", "conduction_offset_eV": "The film's conduction edge less the substrate's.", "work_of_separation_J_per_m2": "The energy to part the interface into two relaxed slabs, with the film still strained.", "shortest_distance_across_A": "The shortest distance between an atom of the substrate and one of the film.", "interface_dipole_eV": "How far joining raises the film's levels against the substrate's, from where a common vacuum level puts them."}, "search": ["the learned potential PET-MAD, with D3's dispersion, relaxed 32 placings, and has a work of separation of 0.88 J/m² for this one", "Sr₂ZnN₂ ends, before relaxing and in one cell of its face, in Sr₂ZnN₂, Sr₂ZnN₂ at 2.7 Å", "CdSe ends, before relaxing and in one cell of its face, in Cd₂Se₂, Cd₂Se₂ at 2.2 Å"], "other_endings": [], "bonding": "shortest distance across 2.31 Å (Cd–N, the film's atom first); contacts within 1.17 times their covalent radii and 0.7 Å of both atoms' shortest: Cd–N 3.8 per nm² at 2.31–2.47 Å, Cd–Zn 2.9 per nm² at 2.87–2.94 Å, Se–Sr 5.8 per nm² at 2.95–3.59 Å", "structure": {"cell_A": [[2.716, 6.392, 0.0], [-13.581, 6.392, 0.0], [0.0, 0.0, 60.48]], "symbols": "Sr Sr Zn N N Sr Sr Zn N N Sr Sr Zn N N Sr Sr Zn N N Sr Sr Zn N N Sr Sr Zn N N Sr Sr Zn N N Sr Sr Zn N N Sr Sr Zn N N Sr Sr Zn N N Sr Sr Zn N N Sr Sr Zn N N Sr Sr Zn N N Sr Sr Zn N N Sr Sr Zn N N Sr Sr Zn N N Sr Sr Zn N N Sr Sr Zn N N Sr Sr Zn N N Sr Sr Zn N N Sr Sr Zn N N Sr Sr Zn N N Sr Sr Zn N N Sr Sr Zn N N Sr Sr Zn N N Sr Sr Zn N N Sr Sr Zn N N Cd Cd Se Se Cd Cd Se Se Cd Cd Se Se Cd Cd Se Se Cd Cd Se Se Cd Cd Se Se Cd Cd Se Se Cd Cd Se Se Cd Cd Se Se Cd Cd Se Se Cd Cd Se Se Cd Cd Se Se Cd Cd Se Se Cd Cd Se Se Cd Cd Se Se Cd Cd Se Se Cd Cd Se Se Cd Cd Se Se Cd Cd Se Se Cd Cd Se Se Cd Cd Se Se Cd Cd Se Se", "substrate_atoms": 135, "positions_from_the_learned_potential_A": [[-8.15, 10.69, 7.25], [-5.43, 8.48, 7.26], [-8.15, 6.39, 7.19], [-8.15, 8.21, 7.31], [-8.16, 4.57, 7.31], [-8.15, 4.38, 9.94], [-8.15, 8.41, 9.94], [-5.43, 6.39, 9.9], [-5.43, 8.21, 9.9], [-8.15, 10.96, 9.9], [-8.15, 10.76, 12.63], [-5.43, 8.41, 12.63], [-2.72, 6.39, 12.63], [-8.15, 8.22, 12.63], [-8.15, 4.57, 12.63], [-8.15, 4.37, 15.35], [-8.15, 8.41, 15.35], [-5.43, 6.39, 15.35], [-5.43, 8.22, 15.35], [-8.15, 10.96, 15.35], [-8.15, 10.76, 18.06], [-5.43, 8.41, 18.06], [-8.15, 6.39, 18.06], [-8.15, 8.22, 18.06], [-8.15, 4.57, 18.06], [-8.15, 4.37, 20.78], [-8.15, 8.41, 20.78], [-5.43, 6.39, 20.78], [-5.43, 8.22, 20.78], [-8.15, 10.96, 20.78], [-8.15, 10.76, 23.5], [-5.43, 8.41, 23.5], [-8.15, 6.39, 23.5], [-8.15, 8.22, 23.5], [-8.15, 4.57, 23.5], [-8.16, 4.32, 26.17], [-8.17, 8.37, 26.17], [-5.43, 6.35, 26.23], [-5.51, 8.16, 26.25], [-8.16, 10.92, 26.19], [-8.1, 10.62, 28.86], [-5.5, 8.39, 28.97], [-8.2, 6.23, 28.98], [-8.29, 8.07, 29.14], [-8.1, 4.45, 28.67], [0.0, 4.3, 7.25], [-10.86, 8.48, 7.26], [2.71, 6.39, 7.19], [-0.0, 1.82, 7.31], [-10.88, 10.96, 7.31], [-10.87, 10.77, 9.94], [-0.0, 2.02, 9.94], [-10.87, 6.39, 9.9], [-10.87, 8.21, 9.9], [-0.01, 4.57, 9.9], [0.0, 4.37, 12.63], [-10.86, 8.41, 12.63], [-8.15, 6.39, 12.63], [0.0, 1.83, 12.63], [-10.86, 10.96, 12.63], [-10.86, 10.76, 15.35], [0.0, 2.02, 15.35], [-10.86, 6.39, 15.35], [-10.86, 8.22, 15.35], [0.0, 4.57, 15.35], [0.0, 4.37, 18.06], [-10.86, 8.41, 18.06], [0.0, 0.0, 18.06], [0.0, 1.83, 18.06], [-10.86, 10.96, 18.06], [-10.86, 10.76, 20.78], [0.0, 2.02, 20.78], [-10.86, 6.39, 20.78], [-10.86, 8.22, 20.78], [0.0, 4.57, 20.78], [0.0, 4.37, 23.5], [-10.86, 8.41, 23.5], [0.0, 0.0, 23.5], [0.0, 1.83, 23.5], [-10.86, 10.96, 23.5], [-10.86, 10.78, 26.2], [0.01, 2.07, 26.14], [-10.86, 6.35, 26.2], [-10.83, 8.17, 26.19], [0.04, 4.6, 26.24], [0.12, 4.25, 29.17], [-10.95, 8.39, 28.82], [0.03, 0.1, 28.8], [-0.03, 1.89, 28.64], [-10.75, 11.07, 28.91], [-5.43, 4.3, 7.25], [-2.72, 2.09, 7.26], [-2.72, 6.39, 7.19], [-2.72, 8.21, 7.31], [-2.73, 4.57, 7.31], [-2.72, 4.38, 9.94], [-2.72, 8.41, 9.94], [-0.0, 6.39, 9.9], [-2.72, 1.82, 9.9], [-5.44, 4.57, 9.9], [-5.43, 4.37, 12.63], [-2.72, 2.02, 12.63], [2.72, 6.39, 12.63], [-2.72, 8.22, 12.63], [-2.72, 4.57, 12.63], [-2.72, 4.37, 15.35], [-2.72, 8.41, 15.35], [0.0, 6.39, 15.35], [-2.72, 1.83, 15.35], [-5.43, 4.57, 15.35], [-5.43, 4.37, 18.06], [-2.72, 2.02, 18.06], [-2.72, 6.39, 18.06], [-2.72, 8.22, 18.06], [-2.72, 4.57, 18.06], [-2.72, 4.37, 20.78], [-2.72, 8.41, 20.78], [0.0, 6.39, 20.78], [-2.72, 1.83, 20.78], [-5.43, 4.57, 20.78], [-5.43, 4.37, 23.5], [-2.72, 2.02, 23.5], [-2.72, 6.39, 23.5], [-2.72, 8.22, 23.5], [-2.72, 4.57, 23.5], [-2.68, 4.38, 26.21], [-2.73, 8.4, 26.21], [0.01, 6.41, 26.22], [-2.77, 1.84, 26.17], [-5.36, 4.53, 26.24], [-5.53, 4.33, 28.87], [-2.62, 2.04, 28.78], [-2.68, 6.38, 28.96], [-2.84, 8.22, 28.9], [-2.53, 4.54, 29.01], [-3.16, 4.05, 52.58], [-3.28, 7.92, 52.58], [-0.82, 8.0, 53.27], [-4.75, 5.94, 53.29], [-6.04, 5.77, 51.01], [-0.13, 6.85, 51.02], [-4.29, 9.67, 50.91], [-1.18, 4.41, 50.91], [-2.64, 4.17, 48.72], [-3.52, 8.41, 48.72], [-3.61, 1.71, 48.79], [-4.57, 5.99, 48.79], [-6.01, 5.79, 46.59], [-0.13, 6.85, 46.59], [-7.02, 3.34, 46.59], [-1.14, 4.41, 46.59], [-2.62, 4.19, 44.41], [-3.53, 8.45, 44.41], [-3.62, 1.74, 44.41], [-4.54, 6.01, 44.41], [-6.01, 5.79, 42.23], [-0.13, 6.85, 42.23], [-7.02, 3.34, 42.22], [-1.14, 4.41, 42.22], [-2.62, 4.19, 40.04], [-3.53, 8.45, 40.04], [-3.62, 1.74, 40.04], [-4.54, 6.01, 40.04], [-6.01, 5.79, 37.86], [-0.13, 6.85, 37.86], [-7.02, 3.34, 37.86], [-1.14, 4.41, 37.86], [-2.6, 4.21, 35.67], [-3.64, 8.55, 35.57], [-3.72, 1.82, 35.81], [-4.51, 6.04, 35.7], [-6.04, 5.8, 33.6], [-0.05, 6.75, 33.89], [-6.91, 3.32, 33.24], [-1.22, 4.44, 33.42], [-2.85, 4.33, 31.29], [-3.02, 8.18, 31.27], [-3.19, 1.64, 31.65], [-4.84, 6.19, 31.3], [-9.95, 7.25, 52.58], [-10.08, 11.12, 52.58], [-7.61, 11.2, 53.27], [-11.54, 9.14, 53.29], [0.75, 2.57, 51.01], [-6.92, 10.05, 51.02], [2.5, 6.48, 50.91], [-7.97, 7.6, 50.91], [-9.43, 7.37, 48.72], [-10.31, 11.61, 48.72], [-10.4, 4.91, 48.79], [-11.36, 9.18, 48.79], [0.78, 2.59, 46.59], [-6.92, 10.05, 46.59], [-0.23, 0.15, 46.59], [-7.93, 7.61, 46.59], [-9.41, 7.38, 44.41], [-10.32, 11.65, 44.41], [-10.41, 4.94, 44.41], [-11.33, 9.2, 44.41], [0.78, 2.59, 42.23], [-6.92, 10.05, 42.23], [-0.23, 0.15, 42.22], [-7.93, 7.61, 42.22], [-9.41, 7.38, 40.04], [-10.32, 11.65, 40.04], [-10.41, 4.94, 40.04], [-11.33, 9.2, 40.04], [0.78, 2.59, 37.86], [-6.92, 10.05, 37.86], [-0.23, 0.15, 37.86], [-7.93, 7.61, 37.86], [-9.44, 7.45, 35.69], [-10.21, 11.67, 35.69], [-10.31, 4.97, 35.68], [-11.33, 9.26, 35.74], [0.64, 2.54, 33.69], [-6.81, 10.25, 33.39], [2.51, 6.46, 33.52], [-7.79, 7.78, 33.65], [-8.94, 7.85, 31.33], [-10.34, 11.5, 31.28], [-10.42, 5.46, 31.53], [-11.35, 9.15, 31.67]], "relaxed_positions_A": [[-8.15, 10.69, 7.25], [-5.43, 8.48, 7.26], [-8.15, 6.39, 7.19], [-8.15, 8.21, 7.31], [-8.16, 4.57, 7.31], [-8.15, 4.38, 9.94], [-8.15, 8.41, 9.94], [-5.43, 6.39, 9.9], [-5.43, 8.21, 9.9], [-8.15, 10.96, 9.9], [-8.15, 10.76, 12.63], [-5.43, 8.41, 12.63], [-2.72, 6.39, 12.63], [-8.15, 8.22, 12.63], [-8.15, 4.57, 12.63], [-8.15, 4.37, 15.35], [-8.15, 8.41, 15.35], [-5.43, 6.39, 15.35], [-5.43, 8.22, 15.35], [-8.15, 10.96, 15.35], [-8.15, 10.76, 18.06], [-5.43, 8.41, 18.06], [-8.15, 6.39, 18.06], [-8.15, 8.22, 18.06], [-8.15, 4.57, 18.06], [-8.15, 4.37, 20.78], [-8.15, 8.41, 20.78], [-5.43, 6.39, 20.78], [-5.43, 8.22, 20.78], [-8.15, 10.96, 20.78], [-8.15, 10.76, 23.5], [-5.43, 8.41, 23.5], [-8.15, 6.39, 23.5], [-8.15, 8.22, 23.5], [-8.15, 4.57, 23.5], [-8.16, 4.32, 26.18], [-8.17, 8.36, 26.19], [-5.44, 6.35, 26.23], [-5.5, 8.16, 26.25], [-8.17, 10.91, 26.18], [-8.11, 10.62, 28.87], [-5.5, 8.38, 28.98], [-8.2, 6.23, 28.99], [-8.28, 8.08, 29.14], [-8.11, 4.45, 28.67], [0.0, 4.3, 7.25], [-10.86, 8.48, 7.26], [2.71, 6.39, 7.19], [-0.0, 1.82, 7.31], [-10.88, 10.96, 7.31], [-10.87, 10.77, 9.94], [-0.0, 2.02, 9.94], [-10.87, 6.39, 9.9], [-10.87, 8.21, 9.9], [-0.01, 4.57, 9.9], [0.0, 4.37, 12.63], [-10.86, 8.41, 12.63], [-8.15, 6.39, 12.63], [0.0, 1.83, 12.63], [-10.86, 10.96, 12.63], [-10.86, 10.76, 15.35], [0.0, 2.02, 15.35], [-10.86, 6.39, 15.35], [-10.86, 8.22, 15.35], [0.0, 4.57, 15.35], [0.0, 4.37, 18.06], [-10.86, 8.41, 18.06], [0.0, 0.0, 18.06], [0.0, 1.83, 18.06], [-10.86, 10.96, 18.06], [-10.86, 10.76, 20.78], [0.0, 2.02, 20.78], [-10.86, 6.39, 20.78], [-10.86, 8.22, 20.78], [0.0, 4.57, 20.78], [0.0, 4.37, 23.5], [-10.86, 8.41, 23.5], [0.0, 0.0, 23.5], [0.0, 1.83, 23.5], [-10.86, 10.96, 23.5], [-10.87, 10.78, 26.22], [0.01, 2.07, 26.15], [-10.87, 6.35, 26.2], [-10.83, 8.18, 26.19], [0.03, 4.6, 26.22], [0.12, 4.26, 29.21], [-10.96, 8.39, 28.84], [0.02, 0.11, 28.81], [-0.03, 1.9, 28.64], [-10.76, 11.08, 28.89], [-5.43, 4.3, 7.25], [-2.72, 2.09, 7.26], [-2.72, 6.39, 7.19], [-2.72, 8.21, 7.31], [-2.73, 4.57, 7.31], [-2.72, 4.38, 9.94], [-2.72, 8.41, 9.94], [-0.0, 6.39, 9.9], [-2.72, 1.82, 9.9], [-5.44, 4.57, 9.9], [-5.43, 4.37, 12.63], [-2.72, 2.02, 12.63], [2.72, 6.39, 12.63], [-2.72, 8.22, 12.63], [-2.72, 4.57, 12.63], [-2.72, 4.37, 15.35], [-2.72, 8.41, 15.35], [0.0, 6.39, 15.35], [-2.72, 1.83, 15.35], [-5.43, 4.57, 15.35], [-5.43, 4.37, 18.06], [-2.72, 2.02, 18.06], [-2.72, 6.39, 18.06], [-2.72, 8.22, 18.06], [-2.72, 4.57, 18.06], [-2.72, 4.37, 20.78], [-2.72, 8.41, 20.78], [0.0, 6.39, 20.78], [-2.72, 1.83, 20.78], [-5.43, 4.57, 20.78], [-5.43, 4.37, 23.5], [-2.72, 2.02, 23.5], [-2.72, 6.39, 23.5], [-2.72, 8.22, 23.5], [-2.72, 4.57, 23.5], [-2.68, 4.38, 26.24], [-2.73, 8.4, 26.23], [0.01, 6.41, 26.21], [-2.76, 1.84, 26.18], [-5.37, 4.54, 26.23], [-5.54, 4.33, 28.89], [-2.62, 2.03, 28.79], [-2.69, 6.38, 28.98], [-2.85, 8.22, 28.89], [-2.52, 4.55, 29.0], [-3.16, 4.07, 52.59], [-3.28, 7.93, 52.59], [-0.81, 8.01, 53.28], [-4.75, 5.95, 53.3], [-6.03, 5.78, 51.02], [-0.12, 6.87, 51.03], [-4.29, 9.69, 50.92], [-1.18, 4.42, 50.92], [-2.64, 4.19, 48.73], [-3.51, 8.43, 48.73], [-3.61, 1.72, 48.8], [-4.57, 6.0, 48.8], [-6.01, 5.8, 46.6], [-0.13, 6.87, 46.6], [-7.01, 3.35, 46.6], [-1.14, 4.42, 46.6], [-2.61, 4.2, 44.42], [-3.52, 8.46, 44.42], [-3.62, 1.76, 44.42], [-4.53, 6.02, 44.42], [-6.01, 5.8, 42.24], [-0.13, 6.87, 42.24], [-7.01, 3.35, 42.24], [-1.14, 4.42, 42.24], [-2.61, 4.2, 40.05], [-3.52, 8.46, 40.06], [-3.62, 1.76, 40.05], [-4.53, 6.02, 40.05], [-6.01, 5.8, 37.87], [-0.13, 6.87, 37.87], [-7.01, 3.35, 37.87], [-1.14, 4.42, 37.87], [-2.6, 4.22, 35.68], [-3.63, 8.55, 35.59], [-3.71, 1.83, 35.81], [-4.51, 6.05, 35.7], [-6.04, 5.8, 33.6], [-0.04, 6.76, 33.91], [-6.9, 3.32, 33.24], [-1.21, 4.45, 33.42], [-2.84, 4.34, 31.29], [-3.01, 8.18, 31.29], [-3.19, 1.66, 31.66], [-4.83, 6.19, 31.29], [-9.95, 7.26, 52.59], [-10.07, 11.13, 52.59], [-7.6, 11.21, 53.28], [-11.54, 9.15, 53.3], [0.76, 2.59, 51.02], [-6.91, 10.06, 51.03], [2.5, 6.49, 50.92], [-7.97, 7.61, 50.92], [-9.43, 7.38, 48.73], [-10.3, 11.62, 48.73], [-10.4, 4.92, 48.8], [-11.36, 9.2, 48.8], [0.79, 2.6, 46.6], [-6.92, 10.06, 46.6], [-0.22, 0.16, 46.6], [-7.93, 7.62, 46.6], [-9.4, 7.4, 44.42], [-10.31, 11.66, 44.42], [-10.41, 4.95, 44.42], [-11.32, 9.22, 44.42], [0.79, 2.6, 42.24], [-6.92, 10.06, 42.24], [-0.22, 0.16, 42.24], [-7.93, 7.62, 42.24], [-9.4, 7.4, 40.05], [-10.31, 11.66, 40.06], [-10.41, 4.95, 40.05], [-11.32, 9.22, 40.05], [0.79, 2.6, 37.87], [-6.92, 10.06, 37.87], [-0.22, 0.16, 37.87], [-7.93, 7.62, 37.87], [-9.44, 7.46, 35.7], [-10.21, 11.67, 35.71], [-10.3, 4.97, 35.68], [-11.32, 9.27, 35.75], [0.64, 2.55, 33.7], [-6.8, 10.25, 33.4], [2.51, 6.47, 33.53], [-7.78, 7.78, 33.65], [-8.94, 7.84, 31.34], [-10.36, 11.52, 31.29], [-10.43, 5.47, 31.54], [-11.33, 9.16, 31.68]], "largest_force_eV_per_A": 0.04}, "run_times": ["structure search with the learned potential PET-MAD and D3 (223 atoms): 410 s on 16 vCPUs (AMD EPYC).", "r²SCAN+rVV10 potentials and edges of a bulk crystal in our DFT code, 2 runs (4 to 5 atoms): 4 to 6 s each on 16 vCPUs (AMD EPYC).", "HSE06 band edges of a bulk crystal in our DFT code, 2 runs (4 to 5 atoms): 6 to 26 s each on 16 vCPUs (AMD EPYC, Intel Xeon).", "r²SCAN+rVV10 relaxation of a slab in our DFT code, 3 runs (88 to 223 atoms): 145 to 1,169 s each on 16 vCPUs (Intel Xeon).", "r²SCAN+rVV10 single point of a slab in our DFT code (223 atoms): 444 s on 60 vCPUs (Intel Xeon).", "r²SCAN+rVV10 single point of a slab in our DFT code, 2 runs (88 to 135 atoms): 105 to 335 s each on 16 vCPUs (Intel Xeon)."]}